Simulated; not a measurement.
{"title": "Bi (adatom) + P (top layer) → Bi (top layer) + P (adatom), on GaP(110)", "sort": "incorporation of an adatom", "process": "epitaxy on GaP from the vapour, or its doping, pretreatment or contamination", "equation": "Bi (adatom) + P (top layer) → Bi (top layer) + P (adatom)", "surface": "GaP(110): unreconstructed, and the face of cleavage rather than the usual one of growth. It is clean.", "series": [{"series": "incorporation of an adatom, as the dopant changes (its sublattice: anion sites; crystal: GaP; face: (110); cover: none)", "what_changes": "the dopant", "here": "Bi"}, {"series": "incorporation of an adatom, as the crystal changes (dopant: Bi; its sublattice: anion sites; face: (110); cover: none)", "what_changes": "the crystal", "here": "GaP"}], "method": {"slab": "The slab has 5 atomic layers, and was built at the bulk's r²SCAN+rVV10 lattice constants. Its lowest layer is held, as is the underside's ending of H. The top's reconstruction and cover were chosen, and weren't tested against others. For this record DFT relaxed all but the 24 held atoms of the slab's 73 (BiGa₃₀P₃₀H₁₂), in a periodic cell of 11.53 by 10.87 Å at 90° (1.25 nm²) that is 22.5 Å high.", "dft": "Plane-wave PAW DFT in our DFT code, with a cutoff of 510 eV (around which the plane waves fade out), a 2×2 mesh of k-points shifted from Γ by 0.5 and 0.5 of a step, Gaussian smearing of 0.02 eV and a dipole correction. Structures were converged on r²SCAN+rVV10's own forces, to 0.03 eV/Å unless a doubt says otherwise, by our optimiser, in which a learned potential only chooses the next point. Each energy is then a single point with a search for lower electronic states, magnetic ones included. The values in HSE06-D3(BJ), rev-vdW-DF2 and RPBE are such single points on r²SCAN+rVV10's structures, and not those methods' own minima or saddles. RPBE has no dispersion term, so can put a state that dispersion binds, as it does a large adsorbed molecule, far too high.", "search": "Where a state's sites or forms were searched, that was done with the potential PET-MAD (PET-MAD-S 1.6, learned from r²SCAN without spin), with D3(BJ) added. DFT relaxed the lowest few, and its lowest is given, passing over any that were seen to have split or swapped atoms. A lower form may exist."}, "known_errors": ["This sort of energy hasn't been checked against measurements.", "On our structures, mostly of non-metals, VASP's single points repeated 133 of r²SCAN+rVV10's barriers to 0.008 eV on average (1% of their mean size), and 159 reaction energies to 0.012 eV (1%). A finer k-mesh moved such values by under 0.01 eV on average (under 1%), and by 0.17 eV at most.", "Energies are electronic ones, extrapolated to no smearing, with no zero-point, thermal or entropy terms and no spin–orbit coupling. They hold for this slab and coverage, and the slab's size wasn't varied for this case."], "values": [{"quantity": "incorporation energy", "definition": "The change in energy as an adatom of Bi and one P atom of the top layer swap roles, which is negative where that is favoured. Each adatom is in the lowest place that was found near the site, other than those in which it enters the lattice, which can be lower. The displaced atom is kept out of the dopant's own bonds, where it can lie lower. No path between the two was calculated.", "eV": {"r²SCAN+rVV10": 0.9, "HSE06-D3(BJ)": 0.91, "rev-vdW-DF2": 0.75, "RPBE": 0.79}, "agreement": "The slab's 3 methods with dispersion agree on the sign, and span 0.16 eV, or 18% of r²SCAN+rVV10's value. RPBE, without dispersion, has the same sign as r²SCAN+rVV10."}], "states": {"about": "All of these are r²SCAN+rVV10's, unless a key names another method. An atom's number is its place in the cell, and a bonded neighbour is any atom within about 1.3 times the sum of the covalent radii, which at a saddle can be a mere contact. Atoms' moments are Hirshfeld's. A slab's gap and edges are those of the whole thin slab at its k-points, surface states and underside included, so they aren't the material's own. Those points omit Γ, so they can overstate even the slab's gap, and serve only to compare states. The dipole is the whole cell's, and is positive where its positive end is on top.", "each": [{"state": "Bi as an adatom", "formula": "BiGa₃₀P₃₀H₁₂", "forms_relaxed_by_dft": 3, "bonded_neighbours_Å": {"Bi73": "P8 2.73, Ga5 2.96, Ga4 2.96", "P2": "Ga14 2.33, Ga5 2.35, Ga4 2.35"}, "bader_charges_e": {"Bi73": 0.2, "P2": -0.82}, "moments_muB": {"cell": 1.0, "Bi73": 0.57, "P2": 0.12}, "gap_eV": {"r²SCAN+rVV10": 0.85, "HSE06-D3(BJ)": 1.17}, "band_edges_from_the_vacuum_eV": {"r²SCAN+rVV10": {"highest_filled": -5.18, "lowest_empty": -4.33}, "HSE06-D3(BJ)": {"highest_filled": -5.32, "lowest_empty": -4.15}}, "dipole_e_Å": -0.1, "positions_Å": "P2 3.84 1.10 15.15; Ga4 1.99 2.50 14.81; Ga5 5.70 2.50 14.81; P8 3.84 6.55 14.99; Ga14 3.84 -0.03 13.11; Bi73 3.85 4.20 16.37"}, {"state": "Bi in the top layer, and the P atom that it displaced as an adatom nearby", "formula": "BiGa₃₀P₃₀H₁₂", "forms_relaxed_by_dft": 8, "bonded_neighbours_Å": {"P73": "P9 2.24, Ga5 2.38, Ga6 2.62", "Bi2": "Ga4 2.69, Ga14 2.77, Ga5 3.01"}, "bader_charges_e": {"P73": -0.42, "Bi2": -0.04}, "moments_muB": {"cell": 1.0, "Bi2": 0.52, "P3": 0.14}, "gap_eV": {"r²SCAN+rVV10": 0.62, "HSE06-D3(BJ)": 0.96}, "band_edges_from_the_vacuum_eV": {"r²SCAN+rVV10": {"highest_filled": -5.47, "lowest_empty": -4.85}, "HSE06-D3(BJ)": {"highest_filled": -5.65, "lowest_empty": -4.69}}, "dipole_e_Å": -0.23, "positions_Å": "Bi2 4.09 1.33 15.58; Ga4 1.80 2.43 14.71; Ga5 6.48 3.06 14.98; Ga6 9.39 2.79 14.89; P9 7.76 6.39 14.94; Ga14 3.88 -0.07 13.20; P73 7.92 4.52 16.18"}]}, "run_times": ["relaxations with the learned potential PET-MAD and D3(BJ), 2 runs (73 atoms): 46 to 89 s each on 8 vCPUs (AMD EPYC, Intel Xeon).", "r²SCAN+rVV10 relaxation in our DFT code, with the learned potential PET-MAD choosing the steps, 11 runs (73 atoms): 196 to 910 s each on 16 vCPUs (AMD EPYC, Intel Xeon).", "r²SCAN+rVV10 single point in our DFT code, with a search for lower electronic states, 11 runs (73 atoms): 120 to 380 s each on 16 vCPUs (AMD EPYC, AMD EPYC 9755, Intel Xeon).", "rev-vdW-DF2 single point in our DFT code, with a search for lower electronic states, 2 runs (73 atoms): 134 to 231 s each on 16 vCPUs (Intel Xeon).", "RPBE single point in our DFT code, with a search for lower electronic states, 2 runs (73 atoms): 160 to 218 s each on 16 vCPUs (Intel Xeon).", "HSE06-D3(BJ) single point in our DFT code, with a search for lower electronic states, 2 runs (73 atoms): 18 to 20 s each on one H100."]}